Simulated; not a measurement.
{"material": "amorphous Si₆₀Mg₄₀ oxide", "family": "silicate, aluminate and oxynitride glasses", "design": {"Al": 0, "Mg": 40, "Sr": 0, "La": 0, "Y": 0, "Sc": 0, "Ta": 0, "Ti": 0, "nitrogen": 0}, "nominal_atomic_percent": {"Si": 23.08, "Mg": 15.38, "O": 61.54}, "method": "One small cell of this glass, which a learned potential quenched from the melt. r²SCAN in the DFT code relaxed the atoms without spin, in a cell whose volume the potential had set, and HSE06 was run on the result. A gap lies between a cell's highest filled and lowest empty levels at Γ, so tail and defect states count. The formation energy is from the elements' crystals and O₂ and N₂ molecules, with no correction. The quench is many orders of magnitude faster than any real melt's, and the glass has no hydrogen or pores, so a deposited film may be denser or lighter. This composition may crystallise or unmix when it is really melted.", "check_against_measurements": "None of these values has been checked against measurements.", "atoms_in_the_cell": {"Mg": 12, "O": 48, "Si": 18}, "shows_crystalline_order": false, "formation_energy_ev_per_atom": -2.915, "r2scan_gap_ev": 4.482, "hse06_gap_ev": 5.604, "relaxation": {"converged": true, "steps": 6, "energy_change_ev": -0.062, "largest_force_left_ev_per_angstrom": 0.021}, "structure_from_the_learned_potential": {"cubic_cell_side_angstrom": 10.113, "positions_angstrom": {"Mg": [[8.095, 5.186, 0.529], [3.909, 6.998, 3.531], [4.999, 9.612, 8.506], [5.681, 2.43, 9.34], [10.083, 3.081, 1.04], [9.329, 0.126, 2.124], [1.12, 7.859, 8.235], [3.733, 8.308, 6.107], [3.58, 6.578, 8.745], [9.883, 1.238, 5.19], [8.091, 8.11, 10.078], [4.724, 4.818, 1.338]], "O": [[1.473, 0.793, 8.759], [6.691, 4.103, 9.191], [1.735, 5.995, 8.848], [1.069, 5.791, 2.317], [8.5, 3.739, 1.955], [5.24, 8.066, 2.338], [2.162, 3.335, 9.334], [3.194, 8.313, 7.966], [4.061, 6.51, 0.471], [1.598, 3.223, 2.396], [9.045, 6.842, 1.242], [9.542, 6.935, 3.975], [5.061, 2.96, 1.041], [9.784, 1.187, 0.553], [0.308, 7.527, 6.54], [1.573, 0.633, 3.187], [6.635, 0.818, 8.603], [3.506, 5.139, 2.877], [4.191, 6.509, 5.409], [7.855, 0.347, 6.129], [7.576, 6.51, 9.03], [0.788, 4.201, 7.206], [6.35, 9.577, 4.107], [7.907, 8.027, 5.573], [9.741, 9.04, 9.221], [1.527, 4.655, 4.635], [3.287, 4.143, 6.437], [6.476, 2.504, 3.231], [5.541, 9.111, 6.535], [5.508, 0.5, 1.83], [6.346, 5.969, 1.329], [7.15, 2.638, 6.796], [0.122, 9.346, 4.729], [8.212, 3.75, 4.649], [7.603, 5.166, 6.826], [5.903, 8.386, 9.918], [3.848, 2.012, 3.177], [2.591, 1.353, 0.91], [9.898, 4.352, 9.732], [0.713, 8.482, 2.387], [8.989, 1.578, 3.427], [7.726, 9.189, 1.826], [2.749, 8.5, 4.256], [5.682, 4.293, 5.378], [9.185, 1.331, 8.041], [1.364, 2.223, 5.589], [5.152, 5.621, 7.682], [4.055, 1.389, 8.834]], "Si": [[6.289, 9.366, 2.508], [5.255, 2.018, 2.324], [9.51, 7.867, 5.319], [5.457, 7.249, 0.857], [7.662, 1.276, 7.478], [6.791, 5.389, 8.228], [4.542, 5.133, 6.166], [1.432, 9.202, 3.694], [1.736, 3.718, 5.978], [2.439, 1.787, 2.438], [10.038, 0.523, 9.198], [6.848, 9.247, 5.615], [7.197, 3.955, 5.867], [8.058, 2.907, 3.247], [1.073, 4.518, 8.781], [2.613, 1.745, 9.422], [1.967, 4.712, 3.101], [10.065, 6.964, 2.437]]}}, "structure_relaxed_by_dft": {"cubic_cell_side_angstrom": 10.113, "positions_angstrom": {"Mg": [[8.084, 5.193, 0.513], [3.916, 6.989, 3.516], [4.987, 9.599, 8.508], [5.685, 2.422, 9.34], [10.065, 3.089, 1.018], [9.319, 0.129, 2.108], [1.121, 7.848, 8.23], [3.741, 8.302, 6.12], [3.577, 6.58, 8.757], [9.905, 1.23, 5.173], [8.093, 8.103, 10.062], [4.761, 4.813, 1.355]], "O": [[1.475, 0.785, 8.758], [6.647, 4.123, 9.197], [1.73, 5.995, 8.85], [1.098, 5.804, 2.299], [8.477, 3.719, 1.947], [5.241, 8.054, 2.344], [2.129, 3.332, 9.342], [3.191, 8.315, 7.973], [4.079, 6.493, 0.482], [1.584, 3.225, 2.417], [9.076, 6.838, 1.217], [9.581, 6.929, 3.971], [5.076, 2.946, 1.055], [9.77, 1.194, 0.54], [0.316, 7.489, 6.544], [1.555, 0.635, 3.177], [6.637, 0.817, 8.594], [3.516, 5.118, 2.89], [4.193, 6.518, 5.389], [7.847, 0.361, 6.125], [7.572, 6.514, 9.027], [0.766, 4.194, 7.212], [6.372, 9.568, 4.112], [7.934, 8.033, 5.581], [9.744, 9.041, 9.21], [1.51, 4.698, 4.646], [3.268, 4.169, 6.44], [6.466, 2.495, 3.26], [5.556, 9.083, 6.545], [5.524, 0.489, 1.843], [6.366, 5.979, 1.342], [7.173, 2.66, 6.82], [0.141, 9.338, 4.735], [8.215, 3.755, 4.644], [7.609, 5.184, 6.827], [5.904, 8.376, 9.926], [3.843, 2.001, 3.185], [2.579, 1.369, 0.914], [9.866, 4.365, 9.721], [0.702, 8.496, 2.365], [8.976, 1.569, 3.432], [7.734, 9.169, 1.823], [2.744, 8.498, 4.235], [5.674, 4.287, 5.394], [9.197, 1.333, 8.029], [1.365, 2.246, 5.581], [5.144, 5.65, 7.668], [4.05, 1.394, 8.846]], "Si": [[6.297, 9.344, 2.515], [5.25, 1.999, 2.338], [9.529, 7.839, 5.324], [5.468, 7.238, 0.857], [7.671, 1.28, 7.48], [6.786, 5.401, 8.223], [4.534, 5.148, 6.162], [1.427, 9.201, 3.677], [1.718, 3.745, 5.978], [2.43, 1.795, 2.444], [10.039, 0.521, 9.192], [6.861, 9.243, 5.623], [7.196, 3.965, 5.871], [8.047, 2.9, 3.254], [1.047, 4.53, 8.781], [2.603, 1.754, 9.419], [1.969, 4.719, 3.115], [10.076, 6.962, 2.422]]}}, "run_times": ["a learned potential's quench at 7 K/ps in LAMMPS, 4 melts to a run, 4 runs (398 to 400 atoms): 2,809 to 3,095 s each on 4 vCPUs (AMD EPYC).", "a learned potential's quench of 6 small cells in LAMMPS (78 atoms): 199 s on 4 vCPUs (AMD EPYC).", "r²SCAN relaxation, 6 runs (78 atoms): 17 to 41 s each on 16 vCPUs (AMD EPYC, Intel Xeon).", "r²SCAN single point, 6 runs (78 atoms): 6 to 7 s each on 16 vCPUs (AMD EPYC).", "HSE06 single point, 6 runs (78 atoms): 12 to 29 s each on 16 vCPUs (AMD EPYC, Intel Xeon)."]}